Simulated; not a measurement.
{"material": "P-3m1 SbTe(0001) on F-43m SiGe(110)", "family": "junctions of semiconductors and insulators", "design": {"substrate": "SiGe", "film": "SbTe", "fit": 1}, "method": "Our DFT code. r²SCAN+rVV10 with PAW at 480 eV and a dipole correction, on two stoichiometric slabs that meet at one interface, in vacuum. A metal's slab is about 12 Å thick, and another's about 18 to 22 Å, or less in the densest crystals. The learned potential PET-MAD, with D3, thins the strained film, relaxes each slab's far face, and searches the placings of a few stored endings. It moves a magnetic metal, and some other magnets, only as a whole, and those thin as a usual metal does. For up to three pairs of endings, DFT then relaxes up to 6 Å on each side of the interface, with the rest of the film rigid, and the same atoms of each slab alone. The values are those of the pair with the highest work of separation less the cost of its two cuts, which is the potential's less what the bare slabs gain in DFT. Band edges are the unstrained bulk crystals' in HSE06, plus spin–orbit shifts from r²SCAN in VASP where an element is as heavy as Cu (in a magnet, only with Se, Br, Te or I). They are lined up by the atoms' potentials in each slab's middle, and followed to the interface along any field there. Where a metal's carriers enter r²SCAN's own bands, they are read just behind the relaxed atoms. The crystals were relaxed once beforehand in VASP's r²SCAN+rVV10, and PET-MAD ranked their faces.", "check_against_measurements": {"summary": "The valence offsets were compared with published measurements on 103 pairs, whatever face was measured, and the conduction offsets on 40, many of them derived from measured gaps. They were 0.91 and 0.93 eV off (root mean square). Half of the valence offsets were within 0.38 eV, but 19 missed by over 1 eV, and the worst by 3.9 eV. Sorted afterwards, those with a face that is said to be made neutral by a partly filled plane, or with a warning of a field, did no better than predicting no change, and those with a gap of over 6 eV were about 1.2 eV off. The work and the dipole are unchecked. About a fifth of the library was added after this comparison: most of its magnets, ordered alloys and semimetals, every crystal of over 24 atoms, and those with Pr, Nd or a noble gas.", "properties": {"valence offset": {"bar": "missed, with a mean error in a change of 0.92 eV, against a bar of 0.35 and 1.76 for predicting no change", "least_change_taken_as_resolved": "0.95 eV"}, "conduction offset": {"bar": "missed, with a mean error in a change of 0.70 eV, against a bar of 0.35 and 1.42 for predicting no change", "least_change_taken_as_resolved": "0.95 eV"}}}, "known_limit": "Our DFT code often warns that a k-mesh, which is shifted off Γ, lacks the crystal's symmetry. For 107 bulk crystals with that warning, the HSE06 gaps were within 0.1 eV of VASP's. Its effect on the slabs is untested.", "no_result": "The band edges of bulk SbTe couldn't be calculated, so no DFT was run on the interface. The electrons did not reach self-consistency.", "run_times": ["r²SCAN+rVV10 potentials and edges of a bulk crystal in our DFT code, 2 runs (2 to 12 atoms): 3 to 6 s each on 16 vCPUs (AMD EPYC).", "HSE06 band edges of a bulk crystal in our DFT code, 2 runs (2 to 12 atoms): 4 to 38 s each on 16 vCPUs (AMD EPYC).", "structure search with the learned potential PET-MAD and D3 (164 atoms): 299 s on 16 vCPUs (AMD EPYC)."]}